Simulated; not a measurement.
{"material": "P-3m1 GeSb₄Te₇(0001) on R-3m GeSb₂Te₄(0001)", "family": "junctions of semiconductors and insulators", "design": {"substrate": "GeSb2Te4", "film": "GeSb4Te7", "fit": 1}, "method": "Our DFT code. r²SCAN+rVV10 with PAW at 480 eV and a dipole correction, on two stoichiometric slabs that meet at one interface, in vacuum. A metal's slab is about 12 Å thick, and another's about 18 to 22 Å, or less in the densest crystals. The learned potential PET-MAD, with D3, thins the strained film, relaxes each slab's far face, and searches the placings of a few stored endings. It moves a magnetic metal, and some other magnets, only as a whole, and those thin as a usual metal does. For up to three pairs of endings, DFT then relaxes up to 6 Å on each side of the interface, with the rest of the film rigid, and the same atoms of each slab alone. The values are those of the pair with the highest work of separation less the cost of its two cuts, which is the potential's less what the bare slabs gain in DFT. Band edges are the unstrained bulk crystals' in HSE06, plus spin–orbit shifts from r²SCAN in VASP where an element is as heavy as Cu (in a magnet, only with Se, Br, Te or I). They are lined up by the atoms' potentials in each slab's middle, and followed to the interface along any field there. Where a metal's carriers enter r²SCAN's own bands, they are read just behind the relaxed atoms. The crystals were relaxed once beforehand in VASP's r²SCAN+rVV10, and PET-MAD ranked their faces.", "check_against_measurements": {"summary": "The valence offsets were compared with published measurements on 103 pairs, whatever face was measured, and the conduction offsets on 40, many of them derived from measured gaps. They were 0.91 and 0.93 eV off (root mean square). Half of the valence offsets were within 0.38 eV, but 19 missed by over 1 eV, and the worst by 3.9 eV. Sorted afterwards, those with a face that is said to be made neutral by a partly filled plane, or with a warning of a field, did no better than predicting no change, and those with a gap of over 6 eV were about 1.2 eV off. The work and the dipole are unchecked. About a fifth of the library was added after this comparison: most of its magnets, ordered alloys and semimetals, every crystal of over 24 atoms, and those with Pr, Nd or a noble gas.", "properties": {"valence offset": {"bar": "missed, with a mean error in a change of 0.92 eV, against a bar of 0.35 and 1.76 for predicting no change", "least_change_taken_as_resolved": "0.95 eV"}, "conduction offset": {"bar": "missed, with a mean error in a change of 0.70 eV, against a bar of 0.35 and 1.42 for predicting no change", "least_change_taken_as_resolved": "0.95 eV"}}}, "known_limit": "Our DFT code often warns that a k-mesh, which is shifted off Γ, lacks the crystal's symmetry. For 107 bulk crystals with that warning, the HSE06 gaps were within 0.1 eV of VASP's. Its effect on the slabs is untested.", "no_result": "The band edges of bulk GeSb₄Te₇ couldn't be calculated, so no DFT was run on the interface. The electrons did not reach self-consistency.", "run_times": ["structure search with the learned potential PET-MAD and D3 (26 atoms): 109 s on 16 vCPUs (AMD EPYC).", "r²SCAN+rVV10 potentials and edges of a bulk crystal in our DFT code, 2 runs (7 to 12 atoms): 17 to 18 s each on 16 vCPUs (AMD EPYC, Intel Xeon).", "HSE06 band edges of a bulk crystal in our DFT code, 2 runs (7 to 12 atoms): 31 to 36 s each on 16 vCPUs (AMD EPYC)."]}